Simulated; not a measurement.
{"series": "Selective deposition: Y(MeCp)₃ [tris(methylcyclopentadienyl)yttrium] on a layer of aniline on each surface", "what_changes": "the surface", "about": "These values are gathered from the members' own records, and the series may have further members that aren't given here. A pair of members is compared in the methods that have both. The methods disagree on it if two put it in opposite orders, each by more than any stated margin, and it's otherwise too close to tell if one is within that margin. Signs are counted likewise. A percentage is null where the mean size is within the margin. Agreement between methods doesn't show that they're right.", "quantities": [{"quantity": "the whole precursor's adsorption energy on the full layer, in eV", "methods_and_checks": ["Plane-wave PAW DFT on slabs in the DFT code. Learned potentials proposed the structures, r²SCAN+rVV10 converged them, and any other method is a single point on those. Energies have no zero-point terms. Each member has the fastest of its searched reactions, by transition-state theory at 250 °C and 10 Pa, so the sort can change along the series. A product can fall back until its by-product leaves, or until a further step uses it up, which is assumed to take a second. An H atom that splits off an arriving molecule on a metal is assumed not to return. The layer is one packing in a small periodic cell, on an ideal slab, and a missing molecule repeats in every cell. A real layer has a range of gaps, and boundaries and dirt, and can spread aside to make room. A co-reactant can also change it, as by hydrolysing a silane's remaining ligands. So these numbers don't say whether a real film grows. No barrier in a layer has been checked against a measurement. Forty cases on layers were searched again, from another seed and with twice the effort. In r²SCAN+rVV10, 76 bound states moved by 0.06 eV on average (5% of the binding), and three were lower by 0.2 to 0.9 eV. 126 reactions' tops moved by 0.15 eV (13% of their mean distance from the gas's level): 12 were lower by 0.2 to 1.3 eV, and 14 higher by 0.2 to 1.0. So the fastest rate at 250 °C moved over a hundredfold on 17 of 75 faces. Both searches share their potentials and their rules for sites, and can miss the same path. These are calculated steps on ideal slabs, and no forecast of whether or where a film grows, even where the methods agree. A rule that we built on such steps called 22 of 50 published cases of selective deposition rightly (44%), where always saying “no selectivity” gets 25."], "members": [{"member": "bare TiN(100)", "r²SCAN+rVV10": -0.55, "rev-vdW-DF2": -0.47, "optB88-vdW": -0.76}, {"member": "bare W(110)", "r²SCAN+rVV10": -1.09, "rev-vdW-DF2": -0.89, "optB88-vdW": -1.23}]}, {"quantity": "the energy of the fastest reaction's top on the full layer, from the reactants, in eV", "methods_and_checks": ["Plane-wave PAW DFT on slabs in the DFT code. Learned potentials proposed the structures, r²SCAN+rVV10 converged them, and any other method is a single point on those. Energies have no zero-point terms. Each member has the fastest of its searched reactions, by transition-state theory at 250 °C and 10 Pa, so the sort can change along the series. A product can fall back until its by-product leaves, or until a further step uses it up, which is assumed to take a second. An H atom that splits off an arriving molecule on a metal is assumed not to return. The layer is one packing in a small periodic cell, on an ideal slab, and a missing molecule repeats in every cell. A real layer has a range of gaps, and boundaries and dirt, and can spread aside to make room. A co-reactant can also change it, as by hydrolysing a silane's remaining ligands. So these numbers don't say whether a real film grows. No barrier in a layer has been checked against a measurement. Forty cases on layers were searched again, from another seed and with twice the effort. In r²SCAN+rVV10, 76 bound states moved by 0.06 eV on average (5% of the binding), and three were lower by 0.2 to 0.9 eV. 126 reactions' tops moved by 0.15 eV (13% of their mean distance from the gas's level): 12 were lower by 0.2 to 1.3 eV, and 14 higher by 0.2 to 1.0. So the fastest rate at 250 °C moved over a hundredfold on 17 of 75 faces. Both searches share their potentials and their rules for sites, and can miss the same path. These are calculated steps on ideal slabs, and no forecast of whether or where a film grows, even where the methods agree. A rule that we built on such steps called 22 of 50 published cases of selective deposition rightly (44%), where always saying “no selectivity” gets 25."], "members": [{"member": "bare TiN(100)", "note": "Y(MeCp)₃ → C₁₈H₂₀Y* + H*, by C–H scission, with the H going to an inhibitor's N. Its top is a constrained structure, and no saddle. Its product has a YC₁₈H₂₀ with no bond to the face or the layer. Whether that would stay wasn't calculated. ", "r²SCAN+rVV10": 2.71, "rev-vdW-DF2": 2.97, "optB88-vdW": 2.59}, {"member": "bare W(110)", "note": "Y(MeCp)₃ → C₁₈H₂₀Y* + H*, by C–H scission. Somewhere on its path inhibitors have moved across the face, with no barrier calculated for that.", "r²SCAN+rVV10": 0.15, "rev-vdW-DF2": 0.33, "optB88-vdW": 0.03}]}, {"quantity": "the whole precursor's adsorption energy on the layer with one molecule missing, in eV", "methods_and_checks": ["Plane-wave PAW DFT on slabs in the DFT code. Learned potentials proposed the structures, r²SCAN+rVV10 converged them, and any other method is a single point on those. Energies have no zero-point terms. Each member has the fastest of its searched reactions, by transition-state theory at 250 °C and 10 Pa, so the sort can change along the series. A product can fall back until its by-product leaves, or until a further step uses it up, which is assumed to take a second. An H atom that splits off an arriving molecule on a metal is assumed not to return. The layer is one packing in a small periodic cell, on an ideal slab, and a missing molecule repeats in every cell. A real layer has a range of gaps, and boundaries and dirt, and can spread aside to make room. A co-reactant can also change it, as by hydrolysing a silane's remaining ligands. So these numbers don't say whether a real film grows. No barrier in a layer has been checked against a measurement. Forty cases on layers were searched again, from another seed and with twice the effort. In r²SCAN+rVV10, 76 bound states moved by 0.06 eV on average (5% of the binding), and three were lower by 0.2 to 0.9 eV. 126 reactions' tops moved by 0.15 eV (13% of their mean distance from the gas's level): 12 were lower by 0.2 to 1.3 eV, and 14 higher by 0.2 to 1.0. So the fastest rate at 250 °C moved over a hundredfold on 17 of 75 faces. Both searches share their potentials and their rules for sites, and can miss the same path. These are calculated steps on ideal slabs, and no forecast of whether or where a film grows, even where the methods agree. A rule that we built on such steps called 22 of 50 published cases of selective deposition rightly (44%), where always saying “no selectivity” gets 25."], "members": [{"member": "bare TiN(100)", "r²SCAN+rVV10": -0.81, "rev-vdW-DF2": -0.66, "optB88-vdW": -1.03}, {"member": "bare W(110)", "r²SCAN+rVV10": -1.62, "rev-vdW-DF2": -1.32, "optB88-vdW": -1.4}]}, {"quantity": "the energy of the fastest reaction's top on the layer with one molecule missing, from the reactants, in eV", "methods_and_checks": ["Plane-wave PAW DFT on slabs in the DFT code. Learned potentials proposed the structures, r²SCAN+rVV10 converged them, and any other method is a single point on those. Energies have no zero-point terms. Each member has the fastest of its searched reactions, by transition-state theory at 250 °C and 10 Pa, so the sort can change along the series. A product can fall back until its by-product leaves, or until a further step uses it up, which is assumed to take a second. An H atom that splits off an arriving molecule on a metal is assumed not to return. The layer is one packing in a small periodic cell, on an ideal slab, and a missing molecule repeats in every cell. A real layer has a range of gaps, and boundaries and dirt, and can spread aside to make room. A co-reactant can also change it, as by hydrolysing a silane's remaining ligands. So these numbers don't say whether a real film grows. No barrier in a layer has been checked against a measurement. Forty cases on layers were searched again, from another seed and with twice the effort. In r²SCAN+rVV10, 76 bound states moved by 0.06 eV on average (5% of the binding), and three were lower by 0.2 to 0.9 eV. 126 reactions' tops moved by 0.15 eV (13% of their mean distance from the gas's level): 12 were lower by 0.2 to 1.3 eV, and 14 higher by 0.2 to 1.0. So the fastest rate at 250 °C moved over a hundredfold on 17 of 75 faces. Both searches share their potentials and their rules for sites, and can miss the same path. These are calculated steps on ideal slabs, and no forecast of whether or where a film grows, even where the methods agree. A rule that we built on such steps called 22 of 50 published cases of selective deposition rightly (44%), where always saying “no selectivity” gets 25."], "members": [{"member": "bare TiN(100)", "note": "Y(MeCp)₃ → C₁₈H₂₀Y* + H*, by C–H scission, with the H going to an inhibitor's N. It rises to its products. "}, {"member": "bare W(110)", "note": "Y(MeCp)₃ → C₁₈H₂₀Y* + H*, by C–H scission.", "r²SCAN+rVV10": -1.0, "rev-vdW-DF2": -0.74, "optB88-vdW": -0.91}]}]}